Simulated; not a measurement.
{"series": "Adsorption of the hydrides of Si, P, S and Cl on amorphous Si₃N₄ with 4.3 NH₂ and 4.3 NH per nm², beyond DFT", "what_changes": "the element", "about": "These values are gathered from the members' own records, and the series may have further members that aren't given here. A pair of members is compared in the methods that have both. The methods disagree on it if two put it in opposite orders, each by more than any stated margin, and it's otherwise too close to tell if one is within that margin. Signs are counted likewise. A percentage is null where the mean size is within the margin. Agreement between methods doesn't show that they're right.", "quantities": [{"quantity": "adsorption energy, in eV", "methods_and_checks": ["Plane-wave PAW DFT, with one adsorbate in a periodic slab's cell. A learned potential proposed the poses, r²SCAN+rVV10 relaxed the best, and the other functionals took its lowest structure, which they relaxed again on metals and left as it was elsewhere, so another form may be lower in them. Each value is for the lowest structure found in which the adsorbate stays whole, counted from the clean slab and the free adsorbate, and is negative for binding. A member that reacted in every start, or in effect in its lowest structure, is missing. Reactions weren't searched for and no barrier was calculated, so a member with no remark on a lower product may be only metastable too. Members can also differ in their cell, as each one's coverage shows, and unlike surfaces in their slab's thickness and in how fully they're ended. The methods beyond DFT are single points on r²SCAN+rVV10's structures. The RPA takes the whole slab and PBEsol's orbitals, and rSE adds renormalised single excitations. A CCSD(T)-corrected value is RPA+rSE's on the slab, or failing that r²SCAN+rVV10's, plus CCSD(T)'s difference from it on a capped cluster."], "members": [{"member": "SiH4", "note": "0.9 per nm²; no bond to the surface; counted from a metastable form of the clean slab; in r²SCAN+rVV10 its class is unchecked against measurements; in CCSD(T) its class is unchecked against measurements", "CCSD(T)-corrected": -0.32, "RPA+rSE": -0.35, "RPA": -0.23, "r²SCAN+rVV10": -0.37, "rev-vdW-DF2": -0.34, "RPBE-D3": -0.39, "HSE06-D3": -0.48, "ωB97M-V": -0.42}, {"member": "H2S", "note": "0.9 per nm²; hydrogen-bonded; counted from a metastable form of the clean slab; in r²SCAN+rVV10 its class is unchecked against measurements; in CCSD(T) its class is unchecked against measurements", "CCSD(T)-corrected": -0.41, "RPA+rSE": -0.43, "RPA": -0.32, "r²SCAN+rVV10": -0.53, "rev-vdW-DF2": -0.49, "RPBE-D3": -0.54, "HSE06-D3": -0.61, "ωB97M-V": -0.45}, {"member": "HCl", "note": "0.9 per nm²; no bond to the surface; counted from a metastable form of the clean slab; the search also met a lower product of a reaction, at -1.41 eV in r²SCAN+rVV10; in r²SCAN+rVV10 its class is unchecked against measurements; in CCSD(T) its class is unchecked against measurements", "CCSD(T)-corrected": -0.22, "RPA+rSE": -0.23, "RPA": -0.17, "r²SCAN+rVV10": -0.24, "rev-vdW-DF2": -0.23, "RPBE-D3": -0.25, "HSE06-D3": -0.27, "ωB97M-V": -0.25}], "agreement": {"margin": 0.05, "all methods": {"on_each_member's_sign": {"agree": 3, "disagree": 0}, "on_each_pair's_order": {"agree": 2, "disagree": 0, "too_close_to_tell": 1}}, "RPA+rSE against CCSD(T)-corrected": {"on_each_member's_sign": {"agree": 3, "disagree": 0}, "on_each_pair's_order": {"agree": 3, "disagree": 0}, "mean_difference": -0.02, "mean_absolute_difference_as_percent_of_the_mean_size": 6.3, "mean_absolute_difference_in_changes_between_members_as_percent_of_their_mean_size": 10.5}, "RPA against CCSD(T)-corrected": {"on_each_member's_sign": {"agree": 3, "disagree": 0}, "on_each_pair's_order": {"agree": 3, "disagree": 0}, "mean_difference": 0.0767, "mean_absolute_difference_as_percent_of_the_mean_size": 24.2, "mean_absolute_difference_in_changes_between_members_as_percent_of_their_mean_size": 21.1}, "r²SCAN+rVV10 against CCSD(T)-corrected": {"on_each_member's_sign": {"agree": 3, "disagree": 0}, "on_each_pair's_order": {"agree": 3, "disagree": 0}, "mean_difference": -0.0633, "mean_absolute_difference_as_percent_of_the_mean_size": 20.0, "mean_absolute_difference_in_changes_between_members_as_percent_of_their_mean_size": 52.6}, "rev-vdW-DF2 against CCSD(T)-corrected": {"on_each_member's_sign": {"agree": 3, "disagree": 0}, "on_each_pair's_order": {"agree": 3, "disagree": 0}, "mean_difference": -0.0367, "mean_absolute_difference_as_percent_of_the_mean_size": 11.6, "mean_absolute_difference_in_changes_between_members_as_percent_of_their_mean_size": 36.8}, "RPBE-D3 against CCSD(T)-corrected": {"on_each_member's_sign": {"agree": 3, "disagree": 0}, "on_each_pair's_order": {"agree": 3, "disagree": 0}, "mean_difference": -0.0767, "mean_absolute_difference_as_percent_of_the_mean_size": 24.2, "mean_absolute_difference_in_changes_between_members_as_percent_of_their_mean_size": 52.6}, "HSE06-D3 against CCSD(T)-corrected": {"on_each_member's_sign": {"agree": 3, "disagree": 0}, "on_each_pair's_order": {"agree": 3, "disagree": 0}, "mean_difference": -0.137, "mean_absolute_difference_as_percent_of_the_mean_size": 43.2, "mean_absolute_difference_in_changes_between_members_as_percent_of_their_mean_size": 78.9}, "ωB97M-V against CCSD(T)-corrected": {"on_each_member's_sign": {"agree": 3, "disagree": 0}, "on_each_pair's_order": {"agree": 2, "disagree": 0, "too_close_to_tell": 1}, "mean_difference": -0.0567, "mean_absolute_difference_as_percent_of_the_mean_size": 17.9, "mean_absolute_difference_in_changes_between_members_as_percent_of_their_mean_size": 36.8}}}]}